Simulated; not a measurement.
{"material": "Pm-3m FeCo(110) on P6₃/mmc MoSe₂(0001)", "family": "metals on semiconductors and insulators", "design": {"substrate": "MoSe2", "film": "FeCo", "fit": 1}, "method": "One abrupt interface between two stoichiometric slabs in vacuum, at 0 K, with the film strained to the substrate. Indices are on the axes of each space group's standard setting. Each crystal was relaxed beforehand in r²SCAN+rVV10 in VASP. The learned potential PET-MAD ranked its faces and endings, and with D3 chose the arrangement, and but for magnetic metals and some other magnets set the film's thinning and inner displacements and each slab's far face, which DFT holds as they are. r²SCAN+rVV10 in our DFT code (PAW, 480 eV, dipole correction) relaxed up to 6 Å on each side of the interface, and the same atoms of each slab alone, for up to three pairs of endings. The values are those of the pair with the highest work of separation less the cost of its two cuts, which is the potential's less what the bare slabs gain in DFT. Band edges are those of the unstrained bulk crystals in HSE06, plus any spin–orbit shift from r²SCAN in VASP, lined up by the atoms' potentials in each slab's middle, and followed to the interface along any field there.", "check_against_measurements": {"summary": "The barriers were compared with published measurements on 249 pairs, whatever face was measured and with a pair's two barriers related by its measured gap, and were 0.45 eV off for electrons and 0.53 for holes (root mean square), with the largest misses on wide gaps. Their differences between two substrates under one metal beat predicting none, though for electrons only narrowly without the gaps of over 5 eV, but those between two metals on one substrate didn't: they were 0.44 eV off against 0.38, though 70% of those measured at 0.2 eV or more had the right sign. The works were compared with those of 62 pairs, mostly from liquid drops on ceramics or glass and then raised by 28% (the median by which the solid metals' calculated surface energies exceed their liquids' measured surface tensions), and were 0.76 J/m² too high on average, most of all on nitrides, SiC and diamond, and their differences were worse than predicting none (1.04 against 0.54 J/m²). The dipole is unchecked. Where two metals' barriers were calculated to differ by 0.65 eV or more, the measured difference was typically a third of that, so a ranking of metals is the calculation's, and may not hold in real contacts. The 25 electron barriers that were calculated at 0.6 eV or less, with 1.5 eV or more for holes, were 0.5 eV too low on average. About a fifth of the library was added after this comparison: most of its magnets, ordered alloys and semimetals, every crystal of over 24 atoms, and those with Pr, Nd or a noble gas. Eleven electron barriers with those metals, seven of them Cr's, were then 0.77 eV off, or 0.43 without Cr on BN, which was 2.2 eV too low. Three more were stopped unfinished.", "properties": {"electron barrier": {"bar": "missed, with an error in a change of substrate of 0.63 eV, against a bar of 0.40 and 1.31 for predicting no change", "least_change_taken_as_resolved": "0.65 eV"}, "hole barrier": {"bar": "missed, with an error in a change of substrate of 0.80 eV, against a bar of 0.40 and 1.71 for predicting no change", "least_change_taken_as_resolved": "0.8 eV"}}, "failed": {"a barrier's change between two metals on one substrate": "an error of 0.44 eV, against a bar of 0.40 and 0.38 for predicting no change", "work of separation": "an error in a change of 1.04 J/m², against a bar of 0.45 and 0.54 for predicting no change"}}, "known_limit": "Against measurements of liquid metals on crystals with a gap, this method's works of separation did worse than predicting no change. They are those of ideal, clean faces, and can be many times the measured ones, above all on diamond, SiC and nitrides.", "warnings": ["Nothing tests how far the two crystals would react in time, or whether this interface could be grown. Other faces, endings or oxygen contents can give very different values."], "substrate": {"formula": "MoSe2", "space_group": "P6_3/mmc", "lattice_lengths_A": [3.31, 3.31, 13.126], "face": "(0001)", "cells_in_the_ending": 1, "outer_planes_before_relaxing": "Se, Mo at 1.7 Å", "on_the_relaxed_bare_face": "each element's outermost atom lies at a depth of 0.0 Å for Se and 1.7 Å for Mo", "hse06_gap_eV": 1.4, "r2scan_rvv10_gap_without_spin_orbit_coupling_eV": 1.0, "spin_orbit_coupling_included": true, "bare_ionisation_energy_eV": 5.4, "bare_electron_affinity_eV": 4.0}, "film": {"formula": "FeCo", "space_group": "Pm-3m", "lattice_lengths_A": [2.828, 2.828, 2.828], "face": "(110)", "cells_in_the_ending": 1, "outer_planes_before_relaxing": "FeCo, FeCo at 2.0 Å", "on_the_relaxed_bare_face": "each element's outermost atom lies at a depth of 0.0 Å for Fe and 0.0 Å for Co", "note": "The lattice lengths are the unstrained crystal's, and the bare levels the strained film's.", "bare_work_function_eV": 4.96}, "fit": "4 cells of FeCo(110) on 5 of MoSe₂(0001), with [001] along [1-100], in 47.4 Å² and 108 atoms; the film is strained by +3.5% and +1.4% in the plane and −2.6% along its normal", "values": {"electron_barrier_eV": 0.6, "hole_barrier_eV": 0.8, "work_of_separation_J_per_m2": 1.14, "shortest_distance_across_A": 2.44, "interface_dipole_eV": 0.36}, "standard_errors": {}, "definitions": {"electron_barrier_eV": "The substrate's conduction edge less the Fermi level.", "hole_barrier_eV": "The Fermi level less the substrate's valence edge.", "work_of_separation_J_per_m2": "The energy to part the interface into two relaxed slabs, with the film still strained.", "shortest_distance_across_A": "The shortest distance between an atom of the substrate and one of the film.", "interface_dipole_eV": "How far joining raises the film's levels against the substrate's, from where a common vacuum level puts them."}, "search": ["the learned potential PET-MAD, with D3's dispersion, relaxed 32 placings, and has a work of separation of 1.62 J/m² for this one", "MoSe₂ ends, before relaxing and in one cell of its face, in Se, Mo at 1.7 Å", "FeCo ends, before relaxing and in one cell of its face, in FeCo, FeCo at 2.0 Å", "the potential has no spin, and was given Cr in place of Fe and Ni in place of Co", "in the search, ferromagnetic FeCo kept its bulk's structure throughout"], "other_endings": [], "bonding": "shortest distance across 2.44 Å (Fe–Se, the film's atom first); contacts within 1.17 times their covalent radii and 0.7 Å of both atoms' shortest: Fe–Se 10.5 per nm² at 2.44–2.82 Å, Co–Se 8.4 per nm² at 2.75–2.84 Å", "structure": {"cell_A": [[0.0, 5.733, 0.0], [-8.275, -2.867, 0.0], [0.0, 0.0, 50.4]], "symbols": "Se Mo Se Se Mo Se Se Mo Se Se Mo Se Se Mo Se Se Mo Se Se Mo Se Se Mo Se Se Mo Se Se Mo Se Se Mo Se Se Mo Se Se Mo Se Se Mo Se Se Mo Se Se Mo Se Se Mo Se Se Mo Se Se Mo Se Se Mo Se Fe Co Fe Co Fe Co Fe Co Fe Co Fe Co Fe Co Fe Co Fe Co Fe Co Fe Co Fe Co Fe Co Fe Co Fe Co Fe Co Fe Co Fe Co Fe Co Fe Co Fe Co Fe Co Fe Co Fe Co", "substrate_atoms": 60, "positions_from_the_learned_potential_A": [[-4.96, 0.96, 7.7], [-6.62, 1.91, 9.35], [-4.96, 0.95, 11.0], [-6.62, 1.91, 14.29], [-4.96, 0.96, 15.95], [-6.62, 1.91, 17.6], [-4.96, 0.96, 20.85], [-6.62, 1.91, 22.51], [-4.96, 0.96, 24.17], [-6.64, 1.91, 27.38], [-5.0, 0.93, 29.04], [-6.68, 1.93, 30.68], [-1.65, 0.96, 7.7], [-3.31, 1.91, 9.35], [-1.65, 0.95, 11.0], [-3.31, 1.91, 14.29], [-1.66, 0.96, 15.95], [-3.31, 1.91, 17.6], [-1.66, 0.96, 20.85], [-3.31, 1.91, 22.51], [-1.66, 0.96, 24.17], [-3.32, 1.92, 27.41], [-1.65, 0.93, 29.04], [-3.32, 1.93, 30.63], [-3.31, 3.82, 7.7], [-4.96, -0.96, 9.35], [-3.31, 3.82, 11.0], [-4.96, -0.96, 14.29], [-3.31, 3.82, 15.95], [-4.96, -0.96, 17.6], [-3.31, 3.82, 20.85], [-4.96, -0.96, 22.51], [-3.31, 3.82, 24.17], [-4.97, -0.94, 27.37], [-3.32, 3.87, 29.02], [-4.95, -0.95, 30.83], [-6.62, -1.91, 7.7], [-8.27, -0.96, 9.35], [-6.62, -1.91, 11.0], [0.0, 1.91, 14.29], [-6.62, -1.91, 15.95], [0.0, 1.91, 17.6], [-6.62, -1.91, 20.85], [0.0, 1.91, 22.51], [-6.62, -1.91, 24.17], [-0.0, 1.91, 27.39], [-6.6, -1.9, 29.02], [-8.24, -0.94, 30.67], [-8.27, 0.96, 7.7], [-1.65, 4.78, 9.35], [-8.27, 0.95, 11.0], [-1.66, 4.78, 14.29], [0.0, 3.82, 15.95], [-1.66, 4.78, 17.6], [0.0, 3.82, 20.85], [-1.66, 4.78, 22.51], [0.0, 3.82, 24.17], [-1.68, 4.79, 27.37], [-0.05, 3.84, 29.02], [-1.7, 4.79, 30.84], [-1.28, 1.99, 42.7], [-3.35, 0.56, 42.7], [-3.35, 1.99, 40.76], [-1.28, 0.56, 40.76], [-1.28, 1.99, 38.81], [-3.35, 0.56, 38.81], [-3.35, 1.99, 36.86], [-1.28, 0.56, 36.86], [-1.28, 1.99, 34.92], [-3.35, 0.56, 34.92], [-3.35, 1.99, 32.97], [-1.28, 0.56, 32.97], [-5.42, -0.88, 42.7], [-7.48, -2.31, 42.7], [-7.48, -0.88, 40.76], [-5.42, 3.42, 40.76], [-5.42, -0.88, 38.81], [-7.48, -2.31, 38.81], [-7.48, -0.88, 36.86], [-5.42, 3.42, 36.86], [-5.42, -0.88, 34.92], [-7.48, -2.31, 34.92], [-7.48, -0.88, 32.97], [-5.42, 3.42, 32.97], [-1.28, 4.85, 42.7], [-3.35, 3.42, 42.7], [-3.35, -0.88, 40.76], [-1.28, 3.42, 40.76], [-1.28, 4.85, 38.81], [-3.35, 3.42, 38.81], [-3.35, -0.88, 36.86], [-1.28, 3.42, 36.86], [-1.28, 4.85, 34.92], [-3.35, 3.42, 34.92], [-3.35, -0.88, 32.97], [-1.28, 3.42, 32.97], [-5.42, 1.99, 42.7], [-7.48, 0.56, 42.7], [-7.48, 1.99, 40.76], [-5.42, 0.56, 40.76], [-5.42, 1.99, 38.81], [-7.48, 0.56, 38.81], [-7.48, 1.99, 36.86], [-5.42, 0.56, 36.86], [-5.42, 1.99, 34.92], [-7.48, 0.56, 34.92], [-7.48, 1.99, 32.97], [-5.42, 0.56, 32.97]], "relaxed_positions_A": [[-4.96, 0.96, 7.7], [-6.62, 1.91, 9.35], [-4.96, 0.95, 11.0], [-6.62, 1.91, 14.29], [-4.96, 0.96, 15.95], [-6.62, 1.91, 17.6], [-4.96, 0.96, 20.85], [-6.62, 1.91, 22.51], [-4.96, 0.96, 24.17], [-6.62, 1.91, 27.39], [-4.98, 0.94, 29.05], [-6.66, 1.92, 30.7], [-1.65, 0.96, 7.7], [-3.31, 1.91, 9.35], [-1.65, 0.95, 11.0], [-3.31, 1.91, 14.29], [-1.66, 0.96, 15.95], [-3.31, 1.91, 17.6], [-1.66, 0.96, 20.85], [-3.31, 1.91, 22.51], [-1.66, 0.96, 24.17], [-3.31, 1.91, 27.4], [-1.65, 0.94, 29.05], [-3.32, 1.92, 30.68], [-3.31, 3.82, 7.7], [-4.96, -0.96, 9.35], [-3.31, 3.82, 11.0], [-4.96, -0.96, 14.29], [-3.31, 3.82, 15.95], [-4.96, -0.96, 17.6], [-3.31, 3.82, 20.85], [-4.96, -0.96, 22.51], [-3.31, 3.82, 24.17], [-4.96, -0.95, 27.38], [-3.31, 3.85, 29.04], [-4.96, -0.97, 30.79], [-6.62, -1.91, 7.7], [-8.27, -0.96, 9.35], [-6.62, -1.91, 11.0], [0.0, 1.91, 14.29], [-6.62, -1.91, 15.95], [0.0, 1.91, 17.6], [-6.62, -1.91, 20.85], [0.0, 1.91, 22.51], [-6.62, -1.91, 24.17], [-0.01, 1.9, 27.39], [-6.6, -1.91, 29.03], [-8.25, -0.95, 30.69], [-8.27, 0.96, 7.7], [-1.65, 4.78, 9.35], [-8.27, 0.95, 11.0], [-1.66, 4.78, 14.29], [0.0, 3.82, 15.95], [-1.66, 4.78, 17.6], [0.0, 3.82, 20.85], [-1.66, 4.78, 22.51], [0.0, 3.82, 24.17], [-1.67, 4.78, 27.38], [-0.02, 3.83, 29.03], [-1.67, 4.76, 30.79], [-1.27, 1.98, 42.91], [-3.34, 0.55, 42.91], [-3.34, 1.98, 40.96], [-1.27, 0.55, 40.96], [-1.27, 1.98, 39.02], [-3.34, 0.55, 39.02], [-3.34, 1.98, 37.04], [-1.27, 0.55, 37.05], [-1.27, 1.98, 35.04], [-3.34, 0.54, 35.06], [-3.33, 1.97, 33.12], [-1.26, 0.51, 33.17], [-5.41, -0.89, 42.91], [-7.48, -2.32, 42.91], [-7.48, -0.89, 40.96], [-5.41, 3.41, 40.96], [-5.41, -0.89, 39.02], [-7.48, -2.32, 39.02], [-7.48, -0.89, 37.04], [-5.41, 3.41, 37.05], [-5.42, -0.89, 35.06], [-7.47, -2.32, 35.07], [-7.54, -0.89, 33.08], [-5.4, 3.44, 33.17], [-1.27, 4.84, 42.91], [-3.34, 3.41, 42.91], [-3.34, -0.89, 40.96], [-1.27, 3.41, 40.96], [-1.27, 4.84, 39.02], [-3.34, 3.41, 39.02], [-3.34, -0.89, 37.04], [-1.27, 3.41, 37.05], [-1.26, 4.85, 35.06], [-3.34, 3.42, 35.06], [-3.34, -0.89, 33.06], [-1.27, 3.45, 33.18], [-5.41, 1.98, 42.91], [-7.48, 0.55, 42.91], [-7.48, 1.98, 40.96], [-5.41, 0.55, 40.96], [-5.41, 1.98, 39.02], [-7.48, 0.55, 39.02], [-7.48, 1.98, 37.04], [-5.41, 0.55, 37.05], [-5.4, 1.98, 35.04], [-7.48, 0.54, 35.07], [-7.41, 1.98, 33.08], [-5.42, 0.51, 33.17]], "largest_force_eV_per_A": 0.049}, "run_times": ["structure search with the learned potential PET-MAD and D3 (108 atoms): 96 s on 16 vCPUs (Intel Xeon).", "r²SCAN+rVV10 potentials and edges of a bulk crystal in our DFT code (6 atoms): 5 s on 16 vCPUs (AMD EPYC).", "HSE06 band edges of a bulk crystal in our DFT code (6 atoms): 9 s on 16 vCPUs (AMD EPYC).", "r²SCAN+rVV10 relaxation of a slab in our DFT code, 3 runs (48 to 108 atoms): 86 to 2,409 s each on 16 vCPUs (Intel Xeon).", "r²SCAN+rVV10 single point of a slab in our DFT code (108 atoms): 669 s on 60 vCPUs (Intel Xeon).", "r²SCAN+rVV10 single point of a slab in our DFT code, 2 runs (48 to 60 atoms): 93 to 112 s each on 16 vCPUs (Intel Xeon)."]}